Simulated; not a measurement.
{"formula": "LaMgInGe2", "space_group": "P3m1", "property": "effective masses", "method": {"name": "r²SCAN without spin–orbit coupling or phonons, as the bare bands' conductivity masses, averaged over each edge's carriers at 300 K", "program": "The DFT code and BoltzTraP2 26.3.1", "known_error": "Our tests don't cover masses that fail their checks, or that are from a gap under 0.1 eV."}, "notes": ["Carrier masses, by BoltzTraP2 on the DFT code's bands in r²SCAN without spin–orbit coupling, whose gap is 0.07 eV. They are averaged over the carriers in all of a band edge's valleys at 300 K, with one relaxation time. The figures in these notes are only a guide, and aren't given as values."], "caution": "Some of these results are doubtful; see the notes after them.", "structure": {"cell": {"a": 4.474, "c": 7.275}, "sites": [["La", "1a", 0, 0, 0], ["Mg", "1b", "1/3", "2/3", 0.356], ["In", "1c", "2/3", "1/3", 0.6221], ["Ge", "1b", "1/3", "2/3", 0.7571], ["Ge", "1c", "2/3", "1/3", 0.2433]], "relaxed_in": "r²SCAN", "starting_structure": "a guess, made by putting other elements into another crystal's structure, and relaxing or resizing it with learned potentials"}, "values": {"electron_mass_mₑ": null, "hole_mass_mₑ": null}, "ground_state": {"method": "r²SCAN", "program": "dft", "energy_above_hull_meV_per_atom": 0, "magnetic_order": "none"}, "notes_on_the_results": {"notes": ["Electrons, whose edge lies at L: 0.33 mₑ in the ab plane and 0.18 along c, with a harmonic mean of 0.26. Their density-of-states mass, with all bands and valleys, is 0.91 mₑ. At the edge's own wavevector, the next band lies 0.91 eV higher. Among the states within 0.1 eV of the edge, that vertical distance falls to about 0.83 eV.", "Holes, whose edge lies at Γ: 0.17 mₑ in the ab plane and 0.39 along c, with a harmonic mean of 0.21. Their density-of-states mass, with all bands and valleys, is 0.44 mₑ. Two bands meet at the edge, to within 5 meV.", "With a gap under 0.1 eV the masses are unsure, since a slight error in the levels could close it, or change a light mass greatly.", "The remaining notes are on the crystal's structure and ground state.", "In r²SCAN, a gap as narrow as this crystal's is often half the real one, or less."]}, "run_times": {"this_property": ["r²SCAN single point with band energies, 7 runs (5 atoms, 450 k-points): from 11 s (bands at 1 k-point) to 35 s (bands at 320 k-points) on 4 vCPUs (AMD EPYC), summing to 2.7 min.", "BoltzTraP2, band interpolation and Boltzmann transport (5 atoms, 4 bands, 798 irreducible k-points): 36 s on 4 vCPUs (AMD EPYC).", "Together these used 13 vCPU-minutes."]}}